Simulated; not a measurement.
{"series": "Core-level shifts of the host's atoms around a guest on a site of As next to an interstitial H in zinc-blende BAs", "what_changes": "the guest and the charge, and with them at times the shape or the kind of site", "about": "These values are gathered from the members' own records, and the series may have further members that aren't given here. A pair of members is compared in the methods that have both. The methods disagree on it if two put it in opposite orders, each by more than any stated margin, and it's otherwise too close to tell if one is within that margin. Signs are counted likewise. A percentage is null where the mean size is within the margin. Agreement between methods doesn't show that they're right.", "quantities": [{"quantity": "the As 3d shift of any As that is bonded to H, or else of the defect's own As, or else of the one whose bonds it changes most, or if our count of bonds finds none, of the one within 5.5 Å that has the largest initial-state shift, against its own site in the perfect crystal (or, if it's on none, the mean of the sites), in eV", "methods_and_checks": ["Each is a ΔSCF shift in VASP, with a whole core hole, on r²SCAN's structure in a cell of 216 sites, and is positive for a higher binding energy. A small v is a vacancy. This method missed its lab check: r²SCAN's shifts of hosts' atoms were a mean 56% off those measured for the same bonds at surfaces, at interfaces and in films, mostly too large at charged defects and too small at neutral ones, and its shifts of guests were 89% off. That of Si–H in silicon had the wrong sign, and no metal's line was checked. This PAW file for As freezes the shallow 3d shell that holds the hole, which can put its shifts off, above all beside O or F. With one k-point, atoms that should be alike beside a deep defect in silicon can differ in their places and shifts, and the most shifted of them is the one given. This host has shown the same error."], "members": [{"member": "C_As–H_i(0)", "note": "The As is on or near a site of its own, 2.7 Å from the nearest part of the defect, and has 4 B at 2.04 to 2.08 Å. It was chosen for its initial-state shift.", "r²SCAN": 0.14, "HSE06": 0.16, "PBEsol": 0.12}, {"member": "Si_As–H_i(0)", "note": "The As is on or near a site of its own, 2.9 Å from the nearest part of the defect, and has 4 B at 2.04 to 2.07 Å. It was chosen for its initial-state shift.", "r²SCAN": 0.14, "HSE06": 0.14, "PBEsol": 0.12}], "agreement": {"margin": 0.1, "all methods": {"on_each_member's_sign": {"agree": 2, "disagree": 0}, "on_each_pair's_order": {"agree": 0, "disagree": 0, "too_close_to_tell": 1}}, "HSE06 against r²SCAN": {"on_each_member's_sign": {"agree": 2, "disagree": 0}, "on_each_pair's_order": {"agree": 0, "disagree": 0, "too_close_to_tell": 1}, "mean_difference": 0.01, "mean_absolute_difference_as_percent_of_the_mean_size": 7.1, "mean_absolute_difference_in_changes_between_members_as_percent_of_their_mean_size": null}, "PBEsol against r²SCAN": {"on_each_member's_sign": {"agree": 2, "disagree": 0}, "on_each_pair's_order": {"agree": 0, "disagree": 0, "too_close_to_tell": 1}, "mean_difference": -0.02, "mean_absolute_difference_as_percent_of_the_mean_size": 14.3, "mean_absolute_difference_in_changes_between_members_as_percent_of_their_mean_size": null}}}]}